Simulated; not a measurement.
{"title": "Ordered monolayers of R–SiMe₂(NMe₂) (R = butyl) on Si(111), with one OH on each top Si atom", "method": "Plane-wave PAW DFT in VASP 6.6.1, at 0 K with no vibrations. rev-vdW-DF2 relaxed the structures, and r²SCAN+rVV10, optB88-vdW and BEEF-vdW are single points on those. The three vdW-DFs use VASP's recommended PAW datasets at 500 eV, and r²SCAN+rVV10 harder ones at 600 eV. The single points have real-space projectors, a dipole correction and on a metal a finer mesh of k-points than the relaxations. Smearing is Gaussian, of 0.15 eV on a metal and otherwise 0.03, and energies are extrapolated to none. At each density, rigid molecules with extended chains were packed from random starts, the learned potential PET-MAD-S with D3 relaxed and varied the best of those, and DFT relaxed the lowest few. The free molecule is the lowest of up to four conformers, with its chain extended.", "known_errors": "This kind of calculation missed our marks against measured monolayers, each of which was compared at its measured density, or else at the one with the lowest energy per molecule. For 33 layers the change of work function was off by 0.5 to 0.6 eV (69 to 87%, by the functional), mostly too negative, which is about as poor as guessing one value. Only 8 of those were measured from a clean face, and there rev-vdW-DF2 was off by 0.4 eV (56%). The tilts of 22 were off by 23° (109%), mostly too large. The thicknesses of 13 were off by 18%, and the densities of 18 by 19%, both mostly too small. The energies are unchecked. A second, harder search of 55 random layers found a packing over 0.1 eV lower for 3 of them, by up to 0.3 eV (16%). It moved their changes of work function, which depend strongly on the packing, by about 0.14 eV (12%) on average, and by up to 1.6 eV. Finer k-points moved 16 layers' energies by at most 0.02 eV (0.3% on average). The layer is a perfect crystal with at most three molecules in its cell, on a flat face. So small a cell can space the heads unevenly, which overstates a layer's crowding. A real layer has disordered chains, domains and pinholes, and may rebuild the face, as thiolates do on Cu, Ag and Au by binding adatoms. The search started from the stated form of the head, with acidic protons free to move, so another form may be lower. No barrier to forming the layer, or to its falling apart, was calculated. The energies leave out the entropy that a gas loses on binding, and any solvent, so they don't by themselves say which density forms. ", "face": {"name": "Si(111), with one OH on each top Si atom", "made": "The slab was cut from the bulk crystal, with 3 bilayers and an H-capped back. The lowest bilayer and its H are held. The best arrangements from annealing with the learned potential PET-MAD-S were at most 0.01 eV lower in DFT. It keeps the lattice constants of r²SCAN+rVV10, and was relaxed again in each layer's own cell.", "caveat": "The full, ordered layer is an idealised ending."}, "molecule": {"formula": "C₈H₂₁NSi", "smiles": "CN(C)[Si](C)(C)CCCC", "R": "butyl"}, "equation": "O–H* + R–SiMe₂(NMe₂) → O–SiMe₂R* + HNMe₂", "notation": "* marks what is on the face, and a negative energy is downhill from the clean face and the gas. A tilt is from the face's normal, and the thickness runs from the clean face's highest atom to each molecule's highest, both other than H, and is averaged over the cell's molecules. The change of work function is that of the vacuum level over the face, against that under the slab. It leaves out band bending.", "layers": [{"molecules_per_nm²": 3.13, "area_per_molecule_Å²": 32.0, "molecules_in_the_cell": 2, "k_points": "2×3", "energy_of_the_equation_per_molecule_eV": {"rev-vdW-DF2": -0.69, "r²SCAN+rVV10": -0.75, "optB88-vdW": -0.92, "BEEF-vdW": -0.44}, "energy_per_area_in_rev-vdW-DF2_eV_per_nm²": -2.2, "change_of_work_function_eV": {"rev-vdW-DF2": -0.39, "r²SCAN+rVV10": -0.36, "optB88-vdW": -0.39, "BEEF-vdW": -0.41}, "tilt_of_each_tail_degrees": [13, 11], "thickness_Å": 6.5, "gauche_bonds_within_the_cell's_tails": 0, "each_molecule's_bonds_to_the_face_Å": ["Si–O 1.67", "Si–O 1.67"], "packings_relaxed_with_the_potential": 80, "DFT's_other_packings_above_it_eV_per_molecule": [0.0, 0.04]}, {"molecules_per_nm²": 2.61, "area_per_molecule_Å²": 38.4, "molecules_in_the_cell": 1, "k_points": "3×3", "energy_of_the_equation_per_molecule_eV": {"rev-vdW-DF2": -1.03, "r²SCAN+rVV10": -1.07, "optB88-vdW": -1.26, "BEEF-vdW": -0.91}, "energy_per_area_in_rev-vdW-DF2_eV_per_nm²": -2.7, "change_of_work_function_eV": {"rev-vdW-DF2": -0.18, "r²SCAN+rVV10": -0.15, "optB88-vdW": -0.18, "BEEF-vdW": -0.2}, "tilt_of_each_tail_degrees": [30], "thickness_Å": 5.9, "gauche_bonds_within_the_cell's_tails": 0, "each_molecule's_bonds_to_the_face_Å": ["Si–O 1.68"], "packings_relaxed_with_the_potential": 62, "DFT's_other_packings_above_it_eV_per_molecule": [0.05, 0.07]}, {"molecules_per_nm²": 2.23, "area_per_molecule_Å²": 44.8, "molecules_in_the_cell": 2, "k_points": "1×3", "energy_of_the_equation_per_molecule_eV": {"rev-vdW-DF2": -1.05, "r²SCAN+rVV10": -1.08, "optB88-vdW": -1.27, "BEEF-vdW": -0.95}, "energy_per_area_in_rev-vdW-DF2_eV_per_nm²": -2.3, "change_of_work_function_eV": {"rev-vdW-DF2": -0.15, "r²SCAN+rVV10": -0.13, "optB88-vdW": -0.15, "BEEF-vdW": -0.17}, "tilt_of_each_tail_degrees": [43, 33], "thickness_Å": 5.5, "gauche_bonds_within_the_cell's_tails": 0, "each_molecule's_bonds_to_the_face_Å": ["Si–O 1.66", "Si–O 1.67"], "packings_relaxed_with_the_potential": 80, "DFT's_other_packings_above_it_eV_per_molecule": [0.02, 0.19]}], "between_the_densities": {"molecules_per_nm²_with_the_lowest_energy_per_molecule": {"rev-vdW-DF2": 2.23, "r²SCAN+rVV10": 2.23, "optB88-vdW": 2.23, "BEEF-vdW": 2.23}, "one_density_is_within_0.05_eV_of_the_lowest_in_every_method": true, "energy_of_each_added_molecule_eV": {"from 2.23 to 2.61 per nm²": {"rev-vdW-DF2": -0.9, "r²SCAN+rVV10": -1.0, "optB88-vdW": -1.2, "BEEF-vdW": -0.7}, "from 2.61 to 3.13 per nm²": {"rev-vdW-DF2": 1.0, "r²SCAN+rVV10": 0.9, "optB88-vdW": 0.8, "BEEF-vdW": 1.9}}, "note": "An added molecule's energy is a small difference between two layers, which magnifies their errors several times."}, "structure_of_one_layer": {"molecules_per_nm²": 2.61, "cell_Å": [[-5.766, 3.329, 0.0], [-5.766, -3.329, 0.0], [0.0, 0.0, 42.0]], "atoms_Å": ["Si -5.77 1.11 2.50 held", "H -5.77 1.11 1.00 held", "Si -7.69 0.00 3.28 held", "Si -3.86 -0.01 5.63", "Si -5.75 -1.12 6.52", "Si -7.70 2.22 8.71", "Si -9.54 1.07 9.63", "O -9.19 0.89 11.25", "Si -1.92 1.11 2.50 held", "H -1.92 1.11 1.00 held", "Si -3.84 0.00 3.28 held", "Si -5.77 -3.31 5.63", "Si -7.69 2.22 6.37", "Si -3.86 2.23 8.72", "Si -5.78 1.17 9.54", "O -5.80 1.41 11.22", "H -6.68 1.59 11.59", "Si -3.84 -2.22 2.50 held", "H -3.84 -2.22 1.00 held", "Si 0.00 0.00 3.28 held", "Si -7.66 -0.01 5.64", "Si -9.61 -1.10 6.38", "Si -5.75 -1.12 8.94", "Si -1.98 1.09 9.54", "O -2.20 0.93 11.20", "H -8.47 -1.68 11.63", "Si -3.75 -2.28 12.89", "C -5.38 -1.40 13.10", "C -2.33 -1.35 13.69", "C -3.80 -3.99 13.67", "C -4.40 -3.97 15.09", "C -4.33 -5.32 15.80", "C -5.02 -5.32 17.16", "H -5.35 -0.39 12.66", "H -6.18 -1.96 12.60", "H -5.65 -1.30 14.17", "H -2.14 -0.37 13.21", "H -1.40 -1.94 13.67", "H -2.56 -1.16 14.75", "H -4.39 -4.67 13.03", "H -2.77 -4.39 13.72", "H -5.46 -3.65 15.04", "H -3.88 -3.22 15.72", "H -4.80 -6.09 15.15", "H -3.27 -5.62 15.91", "H -6.08 -5.06 17.07", "H -4.56 -4.58 17.84", "H -4.96 -6.30 17.66"]}, "run_times": ["rev-vdW-DF2 relaxation of a molecule in VASP, with the learned potential PET-MAD-S choosing the steps, 4 runs (31 atoms): 263 to 441 s each on 32 vCPUs (AMD EPYC, Intel Xeon).", "single points of a molecule in VASP, in rev-vdW-DF2, optB88-vdW, BEEF-vdW (31 atoms): 317 s on 32 vCPUs (AMD EPYC).", "single points of a molecule in VASP, in r²SCAN+rVV10 (31 atoms): 409 s on 32 vCPUs (AMD EPYC).", "rev-vdW-DF2 relaxation of a molecule in VASP, with the learned potential PET-MAD-S choosing the steps (10 atoms): 458 s on 8 vCPUs (AMD EPYC).", "single points of a molecule in VASP, in rev-vdW-DF2, optB88-vdW, BEEF-vdW (10 atoms): 708 s on 8 vCPUs (AMD EPYC).", "single points of a molecule in VASP, in r²SCAN+rVV10 (10 atoms): 599 s on 8 vCPUs (AMD EPYC).", "search over packings with the learned potential PET-MAD-S and D3, 2 runs (87 to 105 atoms): 424 to 608 s each on 32 vCPUs (Intel Xeon).", "rev-vdW-DF2 relaxation in VASP, with the learned potential PET-MAD-S choosing the steps, 9 runs (63 to 105 atoms): 372 to 1,238 s each on 32 vCPUs (AMD EPYC, Intel Xeon).", "rev-vdW-DF2 relaxation in VASP, with the learned potential PET-MAD-S choosing the steps, 7 runs (27 to 48 atoms): 272 to 595 s each on 16 vCPUs (AMD EPYC, Intel Xeon).", "single points in VASP, in rev-vdW-DF2, optB88-vdW, BEEF-vdW, 3 runs (63 to 105 atoms): 458 to 635 s each on 32 vCPUs (AMD EPYC).", "single points in VASP, in r²SCAN+rVV10, 6 runs (27 to 105 atoms): 204 to 842 s each on 32 vCPUs (AMD EPYC, Intel Xeon).", "single points in VASP, in rev-vdW-DF2, with spin, 2 runs (87 to 105 atoms): 344 to 605 s each on 32 vCPUs (AMD EPYC, Intel Xeon).", "single points in VASP, in rev-vdW-DF2, optB88-vdW, BEEF-vdW, 3 runs (27 to 48 atoms): 273 to 538 s each on 16 vCPUs (AMD EPYC).", "search over packings with the learned potential PET-MAD-S and D3 (48 atoms): 200 s on 16 vCPUs (Intel Xeon).", "single points in VASP, in rev-vdW-DF2, with spin (48 atoms): 397 s on 16 vCPUs (AMD EPYC)."]}